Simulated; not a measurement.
{"subject": "Segregation of Si to the Σ3 (111)[1-10] symmetric tilt boundary of Cu (fcc)", "series": ["Guests at the Σ3 (111)[1-10] symmetric tilt boundary of Cu (fcc), in which the guest changes", "Si at the grain boundaries of Cu (fcc), in which the boundary changes", "Si at the Σ3 (111)[1-10] symmetric tilt boundary of fcc metals, in which the host changes"], "method": "Plane-wave PAW r²SCAN, at a cutoff of 450 eV, with no spin–orbit coupling, zero-point energy or entropy. The periodic cell has 144 sites and one guest for every 0.66 nm² of the boundary, 8.8 Å from its images. Its size is fixed, and its second boundary, whose atoms are held, is 12.4 Å away. The learned potential PET-MAD proposed forms at the boundary from 33 starts. r²SCAN relaxed 3 of those forms, mostly the likeliest to be lowest. The perfect crystal, in a cell of 108 sites, was searched likewise. The starts had the guest both on sites and in holes, and an atom that it replaces goes to the perfect crystal. A guest beside a vacancy wasn't tried, and a large one may lie lower there. Relaxations ran to 0.015 eV/Å, looser than the program's default, on 6 k-points with a Gaussian smearing of 0.25 eV. Each energy is a single point on 35 k-points, at a smearing of 0.15 eV, with a search for lower electronic states, extrapolated to no smearing. In those the program solves a few k-points and interpolates to the rest, which isn't its default, and the search's trials take a coarser mesh. The other cells' meshes are about as dense. The other methods are such single points on r²SCAN's lowest structures, scaled to their own volume of Cu: PBEsol (360 eV, lengths × 0.9964) and RPBE (360 eV, lengths × 1.0269). Neighbours are an element's atoms up to 1.25 times as far as its nearest. A segregation energy is a form's energy less that of the guest's lowest form in the perfect crystal, so a negative one means that the boundary binds it. Whether the guest would dissolve or precipitate isn't tested.", "known_errors": "In our tests on 14 cases in metals, twice the area moved the lowest segregation energy by 0.04 eV on average (6% of the mean size, and at most 0.20 eV), and the change in the work of separation by 0.05 eV on average (5% of the mean size, and at most 0.39 eV). Harder searches on other potentials found a form over 0.05 eV lower, in the bulk or at the boundary, in none of 40 random cases, and on the faces in 1 of 40.", "lab_check": "This sort missed its lab check, of segregation energies in metals. Differences between guests' enthalpies in one metal were off by 0.43 eV, or 139% of their measured size. The median of three of our higher-energy boundaries stood for a polycrystal. Ours is the lowest site's energy at 0 K, while a measurement is made hot, and averages over many sites.", "clean_boundary": {"method": "r²SCAN", "crystal": "fcc", "sigma": 3, "disorientation_deg": 60.0, "energy_J_m2": 0.024, "excess_volume_A": -0.0, "work_of_separation_J_m2": 3.15, "roomiest_hole_radius_A": 1.79, "roomiest_hole_radius_in_the_bulk_A": 1.79, "repeat_in_coincidence_cells": 1, "found_by": "A search of 3,379 trials on interatomic potentials, ranked by the learned PET-MAD, varied the grains' slide, the boundary's number of atoms and its repeat, at the crystal's composition. r²SCAN relaxed the lowest candidates, and this is the lowest of those that ended soundly, or the simplest that ties with it."}, "in_the_perfect_crystal": [{"form": "in place of Cu", "r²SCAN": {"site_without_the_guest": {"neighbours": "12 Cu at a mean 2.53 Å", "Voronoi_volume_A3": 11.4}, "guest_to_neighbours_A": {"Cu": [2.52, 2.52, 2.52, 2.52, 2.52, 2.52, 2.52, 2.52, 2.52, 2.52, 2.52, 2.52]}, "guest_Voronoi_volume_A3": 11.3, "largest_move_of_the_host_A": 0.02, "guest_Bader_charge_e": 0.1}}], "at_the_boundary": [{"form": "in place of Cu, on the plane", "such_places_per_nm2": 18.06, "r²SCAN": {"site_without_the_guest": {"neighbours": "12 Cu at a mean 2.53 Å", "Voronoi_volume_A3": 11.4}, "guest_to_neighbours_A": {"Cu": [2.51, 2.51, 2.52, 2.52, 2.52, 2.52, 2.52, 2.52, 2.52, 2.52, 2.52, 2.52]}, "guest_Voronoi_volume_A3": 11.3, "largest_move_of_the_host_A": 0.05, "guest_Bader_charge_e": 0.09, "segregation_energy_eV": -0.02}}, {"form": "in place of Cu, 2.1 Å from the plane", "such_places_per_nm2": 36.13, "r²SCAN": {"site_without_the_guest": {"neighbours": "12 Cu at a mean 2.53 Å", "Voronoi_volume_A3": 11.4}, "guest_to_neighbours_A": {"Cu": [2.52, 2.52, 2.52, 2.52, 2.52, 2.52, 2.52, 2.52, 2.52, 2.52, 2.53, 2.53]}, "guest_Voronoi_volume_A3": 11.3, "largest_move_of_the_host_A": 0.05, "guest_Bader_charge_e": 0.1, "segregation_energy_eV": 0.01}}], "lowest_form": {"segregation_energy_eV": {"r²SCAN": -0.02, "PBEsol": -0.02, "RPBE": -0.01}, "agreement": "In r²SCAN, PBEsol and RPBE the value is within 0.05 eV of zero."}, "cohesion": {"method": "The cell is parted at the weakest cut that was found for the clean boundary (others may be as weak) by 13 Å of vacuum, with a dipole correction, and relaxed. The change in the work of separation is the guest's energy on the faces less that in its lowest form at the boundary (Rice and Wang's measure), so a positive one strengthens it and a negative one embrittles it. This is ideal brittle parting, with no plasticity, and it matters only as far as the guest gathers there. r²SCAN relaxed 2 of the potential's forms on the faces.", "lab_check": "This sort passed its lab check, of the sign of a guest's effect on cohesion in metals. Most of those measurements are loose, and the size of the change is unchecked.", "with_the_guest_in_its_lowest_form_on_or_just_under_either_face": {"form": "in place of Cu, in the outermost plane of a face", "r²SCAN": {"site_without_the_guest": {"neighbours": "9 Cu at a mean 2.52 Å"}, "guest_to_neighbours_A": {"Cu": [2.5, 2.5, 2.5, 2.5, 2.5, 2.5, 2.53, 2.53, 2.53]}, "largest_move_of_the_host_A": 0.06, "guest_Bader_charge_e": 0.0, "change_in_work_function_eV": 0.0, "segregation_energy_eV": -0.46}, "change_in_work_of_separation_eV_per_guest": {"r²SCAN": -0.44, "PBEsol": -0.38, "RPBE": -0.29}, "at_this_coverage": {"r²SCAN": {"J_m2": -0.11, "percent_of_the_clean_work": -3.4}}, "agreement": "The methods agree on the sign. In r²SCAN, PBEsol and RPBE it lowers the work of separation of the boundary. They span 0.15 eV, or 34% of the largest."}, "with_the_guest_left_where_that_cut_finds_it": "the same form"}, "structure": {"about": "The lowest form at the boundary, relaxed in r²SCAN, in Å, from the guest outwards. The boundary is normal to z.", "cell": [[7.585, -4.379, 0.0], [7.585, 4.379, 0.0], [0.0, 0.0, 24.772]], "atoms": "Si 0.00 0.00 0.00; Cu -1.26 0.72 -2.05; Cu -1.25 0.72 2.05; Cu 0.00 -1.46 -2.05; Cu 1.26 0.73 -2.05; Cu 0.00 -1.46 2.05; Cu 1.26 0.72 2.05; Cu -1.27 -2.18 0.00; Cu 1.25 2.19 0.00; Cu 1.27 -2.18 0.00; Cu 2.52 -0.01 0.00; Cu -2.52 0.00 0.00; Cu -1.26 2.19 0.00; Cu -2.54 -1.47 2.08; Cu 0.00 2.93 2.08; Cu -2.54 -1.47 -2.08; Cu 0.00 2.93 -2.08; Cu 2.55 -1.47 -2.08; Cu 2.55 -1.47 2.08; Cu 0.00 -4.37 0.00; Cu 3.78 2.19 0.00; Cu -3.79 2.19 0.00; Cu -1.25 -0.73 -4.13; Cu 0.01 1.45 -4.13; Cu -3.79 0.73 -2.07; Cu -2.52 2.92 -2.07; Cu -3.79 0.72 2.07; Cu -1.25 -0.73 4.13; Cu -2.52 2.92 2.07; Cu 0.01 1.45 4.13; Cu -1.26 -3.65 -2.07; Cu 2.53 2.92 -2.07; Cu -1.26 -3.65 2.07; Cu 2.53 2.92 2.07; Cu 1.27 -0.73 -4.13; Cu 1.27 -0.73 4.13; Cu 3.79 0.72 -2.07; Cu 3.80 0.72 2.07; Cu -2.52 1.45 -4.12; Cu -2.51 1.45 4.12; Cu 0.01 -2.92 -4.12; Cu 2.53 1.45 -4.12; Cu 0.01 -2.92 4.13; Cu 2.54 1.45 4.13; Cu 5.06 0.00 0.00; Cu -5.06 0.00 0.00; Cu -3.79 -0.73 -4.13; Cu -1.26 3.65 -4.13; Cu -3.78 -0.73 4.14; Cu -1.26 3.65 4.14; Cu 3.80 -0.73 -4.13; Cu 3.80 -0.73 4.14; Cu 0.01 -0.01 -6.20; Cu 0.01 -0.01 6.20; Cu -2.51 -0.01 -6.19; Cu -1.25 2.18 -6.19; Cu -2.51 -0.01 6.19; Cu -1.25 2.18 6.19; Cu -5.05 1.45 -4.13; Cu -6.31 0.73 -2.07; Cu -5.05 1.45 4.14; Cu -6.31 0.73 2.07; Cu -1.25 -2.20 -6.19; Cu 1.28 2.18 -6.19; Cu -1.25 -2.20 6.19; Cu 1.28 2.18 6.19; Cu 1.28 -2.20 -6.19; Cu 2.54 -0.01 -6.19; Cu 1.28 -2.20 6.19; Cu 2.54 -0.01 6.19; Cu 5.07 1.45 -4.13; Cu 5.07 1.45 4.14; Cu -3.78 2.18 -6.19; Cu -3.78 2.18 6.19; Cu -6.31 -0.73 -4.13; Cu -6.31 -0.73 4.14; Cu 3.81 2.18 -6.19; Cu 3.80 2.18 6.19; Cu -5.04 -0.01 -6.20; Cu -5.04 -0.01 6.20; Cu 5.07 -0.01 -6.20; Cu 5.07 -0.01 6.20; Cu -1.24 0.72 -8.26; Cu -1.24 0.72 8.26; Cu 0.02 -1.47 -8.26; Cu 1.28 0.72 -8.26; Cu 0.02 -1.47 8.26; Cu 1.28 0.72 8.26; Cu -2.51 -1.47 -8.26; Cu 0.02 2.91 -8.26; Cu -2.51 -1.47 8.26; Cu 0.02 2.91 8.26; Cu 2.55 -1.47 -8.26; Cu 2.55 -1.47 8.26; Cu -3.77 0.72 -8.26; Cu -2.51 2.91 -8.26; Cu -3.77 0.72 8.26; Cu -2.51 2.91 8.26; Cu -1.24 -3.66 -8.26; Cu 2.55 2.91 -8.26; Cu -1.25 -3.66 8.26; Cu 2.55 2.91 8.26; Cu 3.81 0.72 -8.26; Cu 3.81 0.72 8.26; Cu -7.57 -0.01 -6.19; Cu -7.57 -0.01 6.19; Cu -6.30 0.72 -8.26; Cu -6.30 0.72 8.26; Cu -1.24 -0.74 -10.32; Cu 0.03 1.45 -10.32; Cu -1.24 -0.74 10.32; Cu 0.03 1.45 10.32; Cu 1.29 -0.74 -10.32; Cu 1.29 -0.74 10.32; Cu -2.50 1.45 -10.32; Cu -2.50 1.45 10.32; Cu 0.03 -2.93 -10.32; Cu 2.56 1.45 -10.32; Cu 0.02 -2.93 10.32; Cu 2.55 1.45 10.32; Cu -3.77 -0.75 -10.32; Cu -1.24 3.64 -10.32; Cu -3.77 -0.75 10.32; Cu -1.24 3.64 10.32; Cu -2.50 -2.93 -10.32; Cu -2.50 -2.93 10.32; Cu 3.82 -0.74 -10.32; Cu 3.82 -0.74 10.32; Cu -5.03 1.45 -10.32; Cu -5.03 1.45 10.32; Cu -6.29 -0.75 -10.32; Cu -6.30 -0.74 10.32; Cu 0.03 -0.02 -12.39; Cu -2.50 -0.02 -12.39; Cu -1.23 2.17 -12.39; Cu -1.23 -2.21 -12.39; Cu 1.30 2.17 -12.39; Cu 1.30 -2.21 -12.39; Cu 2.56 -0.02 -12.39; Cu -3.76 2.17 -12.39; Cu -3.76 -2.21 -12.39; Cu -5.02 -0.02 -12.39; Cu 5.09 -0.02 -12.39; Cu -7.55 -0.02 -12.39"}, "run_times": ["relaxations with the learned potential PET-MAD, which propose the guest's sites, 3 runs (108 to 144 atoms): 78 to 227 s each on 16 vCPUs (AMD EPYC, Intel Xeon).", "r²SCAN relaxation, 10 runs (108 to 145 atoms): 94 to 578 s each on 8 vCPUs (AMD EPYC).", "r²SCAN single point, with a search for lower electronic states, in the DFT code, 4 runs (108 to 144 atoms): 354 to 921 s each on 16 vCPUs (AMD EPYC).", "PBEsol stresses of the perfect crystal, for its lattice, in the DFT code (1 atoms): 4 s on 16 vCPUs (AMD EPYC).", "PBEsol single point, with a search for lower electronic states, in the DFT code, 2 runs (108 atoms): 319 to 565 s each on 8 vCPUs (AMD EPYC).", "RPBE stresses of the perfect crystal, for its lattice, in the DFT code (1 atoms): 5 s on 16 vCPUs (AMD EPYC).", "RPBE single point, with a search for lower electronic states, in the DFT code, 2 runs (108 atoms): 466 to 529 s each on 8 vCPUs (AMD EPYC).", "r²SCAN single point, with a search for lower electronic states, in the DFT code, 3 runs (144 atoms): 52 to 65 s each on one H200.", "PBEsol single point, with a search for lower electronic states, in the DFT code, 3 runs (144 atoms): 23 to 35 s each on one H200.", "PBEsol single point, with a search for lower electronic states, in the DFT code (144 atoms): 351 s on 16 vCPUs (AMD EPYC).", "RPBE single point, with a search for lower electronic states, in the DFT code, 3 runs (144 atoms): 24 to 42 s each on one H200.", "RPBE single point, with a search for lower electronic states, in the DFT code (144 atoms): 362 s on 16 vCPUs (AMD EPYC).", "r²SCAN relaxation (144 atoms): 144 s on 16 vCPUs (AMD EPYC).", "r²SCAN relaxation, 3 runs (144 atoms): 12 to 13 s each on one H200."]}